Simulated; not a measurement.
{"formula": "LaNb2Ni9", "space_group": "R-3m", "property": "plasma frequency and Fermi velocity", "method": {"name": "r²SCAN", "program": "The DFT code and BoltzTraP2 26.3.1", "known_error": "In our tests on 28 metals, its plasma frequencies missed the measured ones by 13% in the median and were mostly too high, most of all in the magnets Fe and FeSn, at 1.7 and 2.6 times the measured."}, "notes": ["BoltzTraP2 interpolated the bands from 515 irreducible k-points. The sums over the Fermi surface are at 300 K, without spin–orbit coupling. The plasma frequency is Drude's, unscreened. All electrons are taken to have one mean free path λ, which isn't calculated. Correlations that make electrons heavier are left out.", "These are the figures of the magnetic order that is given, and can change much with that order."], "caution": "The crystal's structure or ground state is in some doubt; see the notes after the results.", "values": {"plasma_frequency_eV": 2.26, "rms_fermi_velocity_1e5_m_per_s": 1.98, "resistivity_times_mean_free_path_1e-16_ohm_m2": 20.4, "lowest_plasma_frequency_eV": 2.19, "highest_plasma_frequency_eV": 2.38, "resistivity_times_mean_free_path_along_best_axis_1e-16_ohm_m2": 19.1, "resistivity_times_mean_free_path_along_worst_axis_1e-16_ohm_m2": 21.1}, "structure": {"cell": {"a": 4.824, "c": 23.62}, "sites": [["La", "3a", 0, 0, 0], ["Nb", "6c", 0, 0, 0.1446], ["Ni", "3b", 0, 0, 0.5], ["Ni", "6c", 0, 0, 0.3332], ["Ni", "18h", 0.1644, 0.8356, 0.246]], "relaxed_in": "r²SCAN", "starting_structure": "a guess, made by putting other elements into a known structure and scaling its cell"}, "ground_state": {"method": "r²SCAN", "program": "dft", "energy_above_hull_meV_per_atom": 89, "magnetic_order": "antiferromagnetic", "kind_of_order_is_decided_in_this_method": false}, "notes_on_the_results": {"notes": ["The plasma frequency is 2.19 eV in the ab plane and 2.38 along c, with a root mean square of 2.26. On their own k-mesh, these sums have 0.65 states per eV and atom at the Fermi level.", "The resistivity times λ is 21.1 × 10⁻¹⁶ Ω m² in the ab plane and 19.1 along c, with a harmonic mean of 20.4.", "The remaining notes are on the crystal's structure and ground state.", "The magnetic order is undecided, since the lowest states are too close to rank with confidence. DFT often gives a metal weak moments that the real one lacks, so this one's may not be real."]}, "run_times": {"this_property": ["r²SCAN single point with band energies, 12 runs (24 atoms, 392 k-points, spin-polarised): from 58 s (bands at 88 k-points) to 5.7 min (bands at 160 k-points) on 16 vCPUs, summing to 24 min.", "BoltzTraP2, band interpolation and Boltzmann transport, 4 runs (24 atoms): from 8 s (38 bands, 30 irreducible k-points) to 14 s (42 bands, 515 irreducible k-points) on 4 vCPUs (AMD EPYC), summing to 42 s.", "Together these used 6.3 vCPU-hours."]}}